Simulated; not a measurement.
{"series": "Wet etching by two HF, with 3 further water molecules: Si–NHSiH₃, with NH₂ or F on the centre", "what_changes": "the number of F groups on the centre", "about": "These values are gathered from the members' own records, and the series may have further members that aren't given here. A pair of members is compared in the methods that have both. The methods disagree on it if two put it in opposite orders, each by more than any stated margin, and it's otherwise too close to tell if one is within that margin. Signs are counted likewise. A percentage is null where the mean size is within the margin. Agreement between methods doesn't show that they're right.", "quantities": [{"quantity": "the free-energy barrier at 25 °C, in kJ/mol, as the largest rise from the separate reactants, their complex or an intermediate", "methods_and_checks": ["Each cluster is a free molecule, whose name gives the bond that breaks after a dash, or as atoms 1 and 2 of its SMILES, and one step's rate isn't a film's etch rate. The functionals' values are def2-TZVPD single points by PySCF 2.15.1, in SMD water unless another continuum is named, on B3LYP-D4's structures, which a learned potential proposed, and with B3LYP-D4's vibrations. Any CCSD(T) is Psi4 1.11's DLPNO, with MP2's correction to the basis limit and ωB97M-V's solvation. The separate reactants are the cluster alone, and the etchant with its waters, each at 1 mol/L but for water, which is pure. Every method's barrier is along the path whose top is the lowest found by ωB97M-V, though it may start from a minimum beside that path, and every method's highest free energy is on that same path, which needn't be the lowest by the other methods. These calculations missed their check against measurements. ωB97M-V's barriers are 13 kJ/mol (17%) off on average for molecules in water, and order 49 of 53 clearly different pairs rightly, but its differences are about as far off as the measured ones are large. Against films' etch rates it's 27 kJ/mol (30%) off for Si, Ge and their compounds, and 44 (54%) too low for metals' oxides. It orders only 24 of 35 clear pairs of films rightly, and wrongly makes nitride faster than silica in dilute HF, and Ge slower than Si in H₂O₂.", "The etchant's parts start together, and the cost of bringing them together from a dilute bath is left out."]}, {"quantity": "the path's highest free energy above the separate reactants at 25 °C, in kJ/mol", "methods_and_checks": ["Each cluster is a free molecule, whose name gives the bond that breaks after a dash, or as atoms 1 and 2 of its SMILES, and one step's rate isn't a film's etch rate. The functionals' values are def2-TZVPD single points by PySCF 2.15.1, in SMD water unless another continuum is named, on B3LYP-D4's structures, which a learned potential proposed, and with B3LYP-D4's vibrations. Any CCSD(T) is Psi4 1.11's DLPNO, with MP2's correction to the basis limit and ωB97M-V's solvation. The separate reactants are the cluster alone, and the etchant with its waters, each at 1 mol/L but for water, which is pure. Every method's barrier is along the path whose top is the lowest found by ωB97M-V, though it may start from a minimum beside that path, and every method's highest free energy is on that same path, which needn't be the lowest by the other methods. These calculations missed their check against measurements. ωB97M-V's barriers are 13 kJ/mol (17%) off on average for molecules in water, and order 49 of 53 clearly different pairs rightly, but its differences are about as far off as the measured ones are large. Against films' etch rates it's 27 kJ/mol (30%) off for Si, Ge and their compounds, and 44 (54%) too low for metals' oxides. It orders only 24 of 35 clear pairs of films rightly, and wrongly makes nitride faster than silica in dilute HF, and Ge slower than Si in H₂O₂.", "The etchant's parts start together, and the cost of bringing them together from a dilute bath is left out."], "members": [{"member": "Si(NH₂)₃–NHSiH₃", "PBE0-D3(BJ)": 9.8, "r²SCAN-D4": 5.8, "LC-ωPBE-D3(BJ)": 5.8, "ωB97M-V in C-PCM": 11.4}, {"member": "Si(NH₂)₂F–NHSiH₃", "ωB97M-V": 8.7, "PBE0-D3(BJ)": 14.5, "r²SCAN-D4": 5.9, "LC-ωPBE-D3(BJ)": 13.1, "ωB97M-V in C-PCM": 13.4}, {"member": "Si(NH₂)F₂–NHSiH₃", "ωB97M-V": 35.6, "PBE0-D3(BJ)": 32.8, "r²SCAN-D4": 28.8, "LC-ωPBE-D3(BJ)": 36.0, "CCSD(T)": 38.8, "ωB97M-V in C-PCM": 38.7}, {"member": "SiF₃–NHSiH₃", "ωB97M-V": 30.3, "PBE0-D3(BJ)": 32.3, "r²SCAN-D4": 22.8, "LC-ωPBE-D3(BJ)": 32.2, "CCSD(T)": 38.9, "ωB97M-V in C-PCM": 43.5}]}]}